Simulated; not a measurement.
{"formula": "NaInP2S6", "space_group": "Fdd2", "property": "Bader charges", "method": {"name": "r²SCAN+rVV10, with Bader's analysis of the density", "program": "our DFT code", "known_error": "In our tests on over 100 crystals, our DFT code's and VASP's mean charges of an element differed by 0.01 e in the median, and by about 0.3 e at most, in perchlorates, where our DFT code's match a calculation with all the electrons."}, "notes": ["Sites are numbered by element in the order of the structure's list, and are given only where an element's atoms differ by 0.05 e or more.", "A Bader charge is not an oxidation state: in a salt it's usually smaller, and in an alloy it also counts how the atoms share the space.", "Our own script averages the atoms' charges, and gives any maximum of the density on a bond between two like atoms of a non-metal or metalloid to those atoms.", "The remaining notes are on the crystal's structure and ground state.", "The gap in r²SCAN+rVV10 is typically 20 to 30% too narrow, by our tests."], "structure": {"cell": {"a": 8.099, "b": 11.256, "c": 21.627}, "sites": [["Na", "8a", 0, 0, 0], ["In", "8a", 0, 0, 0.3293], ["P", "16b", 0.1123, 0.4429, 0.6735], ["S", "16b", 0.0023, 0.2319, 0.3473], ["S", "16b", 0.0098, 0.2392, 0.5014], ["S", "16b", 0.0265, 0.2744, 0.6694]], "relaxed_in": "r²SCAN+rVV10", "starting_structure": "a guess, made by putting other elements into another crystal's structure, and relaxing or resizing it with learned potentials"}, "values": {"mean_charges_e": {"Na": 0.87, "In": 1.46, "P": 1.31, "S": -0.82}, "charges_of_unlike_sites_e": {"S1": -0.81, "S2": -0.8, "S3": -0.86}, "mean_basin_volumes_Å3": {"Na": 9.6, "In": 15.0, "P": 10.9, "S": 32.9}}, "ground_state": {"method": "r²SCAN+rVV10", "program": "our DFT code", "energy_above_hull_meV_per_atom": 0, "magnetic_order": "none"}, "run_times": {"this_property": ["Our DFT code, r²SCAN+rVV10 single point with Bader charges (20 atoms, 96 k-points): 21 s on 16 vCPUs (AMD EPYC)."]}}